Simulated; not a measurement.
{"series": "Adsorption of C2H4 on β-Ga₂O₃(010)", "what_changes": "how the surface is ended", "about": "These values are gathered from the members' own records, and the series may have further members that aren't given here. A pair of members is compared in the methods that have both. The methods disagree on it if two put it in opposite orders, each by more than any stated margin, and it's otherwise too close to tell if one is within that margin. Signs are counted likewise. A percentage is null where the mean size is within the margin. Agreement between methods doesn't show that they're right.", "quantities": [{"quantity": "adsorption energy, in eV", "methods_and_checks": ["Plane-wave PAW DFT, with one adsorbate in a periodic slab's cell. A learned potential proposed the poses, r²SCAN+rVV10 relaxed the best, and the other functionals took its lowest structure, which they relaxed again on metals and left as it was elsewhere, so another form may be lower in them. Each value is for the lowest structure found in which the adsorbate stays whole, counted from the clean slab and the free adsorbate, and is negative for binding. A member that reacted in every start, or in effect in its lowest structure, is missing. Reactions weren't searched for and no barrier was calculated, so a member with no remark on a lower product may be only metastable too. Members can also differ in their cell, as each one's coverage shows, and unlike surfaces in their slab's thickness and in how fully they're ended."], "members": [{"member": "bare β-Ga₂O₃(010)", "note": "0.7 per nm²; C bonded to the surface's Ga at 1.98 Å, with 2 Ga–O bonds of the slab opened; counted from a metastable form of the clean slab", "r²SCAN+rVV10": -1.93, "rev-vdW-DF2": -1.87, "RPBE-D3": -1.84, "HSE06-D3": -2.09, "ωB97M-V": -1.97}, {"member": "fluorinated β-Ga₂O₃(010), with 2.9 terminal F and 8.7 bridging F per nm²", "note": "0.7 per nm²; C bonded to the surface's Ga at 2.28 Å, with 1 Ga–F bond of the slab opened; counted from a metastable form of the clean slab; its class is unchecked against measurements", "r²SCAN+rVV10": -0.84, "rev-vdW-DF2": -0.66, "RPBE-D3": -0.5, "HSE06-D3": -0.74, "ωB97M-V": -0.78}, {"member": "hydroxylated β-Ga₂O₃(010), with 5.8 terminal OH and 5.8 bridging OH per nm²", "note": "0.7 per nm²; no bond to the surface; counted from a metastable form of the clean slab; its class is unchecked against measurements", "r²SCAN+rVV10": -0.42, "rev-vdW-DF2": -0.32, "RPBE-D3": -0.41, "HSE06-D3": -0.38, "ωB97M-V": -0.41}], "agreement": {"margin": 0.05, "all methods": {"on_each_member's_sign": {"agree": 3, "disagree": 0}, "on_each_pair's_order": {"agree": 3, "disagree": 0}}, "rev-vdW-DF2 against r²SCAN+rVV10": {"on_each_member's_sign": {"agree": 3, "disagree": 0}, "on_each_pair's_order": {"agree": 3, "disagree": 0}, "mean_difference": 0.113, "mean_absolute_difference_as_percent_of_the_mean_size": 10.7, "mean_absolute_difference_in_changes_between_members_as_percent_of_their_mean_size": 7.9}, "RPBE-D3 against r²SCAN+rVV10": {"on_each_member's_sign": {"agree": 3, "disagree": 0}, "on_each_pair's_order": {"agree": 3, "disagree": 0}, "mean_difference": 0.147, "mean_absolute_difference_as_percent_of_the_mean_size": 13.8, "mean_absolute_difference_in_changes_between_members_as_percent_of_their_mean_size": 21.9}, "HSE06-D3 against r²SCAN+rVV10": {"on_each_member's_sign": {"agree": 3, "disagree": 0}, "on_each_pair's_order": {"agree": 3, "disagree": 0}, "mean_difference": -0.00667, "mean_absolute_difference_as_percent_of_the_mean_size": 9.4, "mean_absolute_difference_in_changes_between_members_as_percent_of_their_mean_size": 17.2}, "ωB97M-V against r²SCAN+rVV10": {"on_each_member's_sign": {"agree": 3, "disagree": 0}, "on_each_pair's_order": {"agree": 3, "disagree": 0}, "mean_difference": 0.01, "mean_absolute_difference_as_percent_of_the_mean_size": 3.4, "mean_absolute_difference_in_changes_between_members_as_percent_of_their_mean_size": 6.6}}}]}